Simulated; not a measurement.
{"formula": "Ra2PbThO6", "space_group": "R-3", "property": "band gap", "method": {"name": "HSE06, without phonons or spin–orbit coupling, but for the values that name the coupling", "program": "dft", "known_error": "In our tests on 56 compounds of Tl, Pb or Bi, HSE06 without spin–orbit coupling missed the measured gap by 0.5 eV on average, and was usually too wide."}, "notes": ["The change that spin–orbit coupling makes to the gap is from HSE06 made self-consistent with it.", "In our tests on 16 gaps under 4 eV, HSE06 with the coupling was 0.2 eV narrower than measured on average, and it can be 1 eV narrower in an ionic crystal.", "Coordinates of k are in the reciprocal axes of the conventional cell.", "The remaining notes are on the crystal's structure and ground state.", "Nearly all the compounds of Ra from which the hull is built are copies of like elements' compounds, so a missing competing phase is likelier than usual."], "structure": {"cell": {"a": 6.302, "c": 15.339}, "sites": [["Ra", "6c", 0, 0, 0.2494], ["Pb", "3a", 0, 0, 0], ["Th", "3b", 0, 0, 0.5], ["O", "18f", 0.008, 0.4641, 0.7485]], "relaxed_in": "r²SCAN", "starting_structure": "a guess, made by putting other elements into another crystal's structure, with its cell estimated from like compounds, by learned potentials and a fit to DFT's volumes"}, "values": {"band_gap_eV": 3.66, "gap_type": "indirect", "valence_top_at": "zone-boundary point k = (0, 0, 1.5)", "conduction_bottom_at": "Γ", "least_direct_gap_eV": 4.26, "least_direct_gap_at": "zone-boundary point k = (0, 0.5, 1)", "band_gap_with_spin_orbit_eV": 3.35, "least_direct_gap_with_spin_orbit_eV": 4.28}, "ground_state": {"method": "r²SCAN", "program": "dft", "energy_above_hull_meV_per_atom": 8, "band_gap_eV": 2.77, "band_gap_with_spin_orbit_eV": 2.49, "magnetic_order": "none"}, "run_times": {"this_property": ["HSE06 single point with band energies, 2 runs (10 atoms): 14 s (3×3×3 k-mesh, bands at 2 k-points) and 21 s (4×4×4 k-mesh, bands at 3 k-points) on 16 vCPUs (Intel Xeon).", "HSE06+SOC single point with band energies (10 atoms, 3×3×3 k-mesh, bands at 2 k-points): 5.8 min on 32 vCPUs (Intel Xeon).", "Together these used 3.2 vCPU-hours."]}}